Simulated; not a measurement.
{"property": "ideal shear strength", "host": "Ru2Al3", "host_structure": "Os2Al3-type", "load": "shear on (0 1 0) along [1 0 0]", "series": ["Ideal strengths of Os2Al3-type Ru2Al3", "The ideal strength of Os2Al3-type crystals in shear on (0 1 0) along [1 0 0]"], "definition": "The crystal's (0 1 0) planes, whose normal is z, are sheared evenly towards [1 0 0], which is x, with its atoms and the other five stresses relaxed. The ideal strength is the first peak of the true stress against the engineering strain, along a path that keeps the cell's periodicity and the symmetry that the load leaves. It is an upper bound for a crystal with no defects, and real ones usually fail far below it.", "method": "r²SCAN, PBEsol and RPBE each relaxed the crystal and followed its own path, in VASP 6.6.1 (a patched build), in a cell of 5 atoms with 1,600 k-points and Methfessel–Paxton smearing of 0.2 eV. All values are from plane waves to 600 eV and the PAW datasets Ru_sv_GW and Al. Stresses were corrected for the basis's Pulay stress. An optimiser of ours relaxed whatever the load's symmetry leaves free, until what was left should change the stress by about 1% or 0.02 GPa, though a point, even the peak, can be some 6% high where the crystal is about to give way. The highest point was then nudged, within that symmetry, and relaxed again more tightly. A fall of under 2% or 0.12 GPa isn't counted as a peak. The peak is the highest calculated point, so its strain can be off by half a step, and its stress can be about 2% low. The runs had no spin, and at the highest stress a start from parallel moments found no lower state. r²SCAN's path was tested near its highest stress, and further back if it was unstable there. The test took the phonons by finite displacements (Phonopy), at the 6 wavevectors of a supercell of 30 atoms with 96 k-points, and long waves in every direction from the elastic constants under that stress. It misses instabilities at other wavevectors, and any that has healed by that strain. Wavevectors are in the conventional cell's reciprocal vectors. A long wave's stiffness isn't given where a phonon at Γ is imaginary. There is no spin–orbit coupling, zero-point motion or temperature.", "known_errors": "On the cases calculated so far, the main method missed its check against published measurements, most of them taken from abstracts or at second hand: a crystal's lowest limit in shear differed from the stress at an indenter's first pop-in by 38% (1.9 GPa) at the median of 22 crystals, and was the higher in 12, and the order was right in 83% of the pairs whose measurements differ by over 30%. In a sample of cases, a finer k-mesh with less smearing moved most peaks by under 1%, but several metals' by up to 7%. Where a curve pauses, the mesh can also decide whether that pause counts as the first peak, and so change the value severalfold. Single points in a second code, our DFT code, on the same structures gave most peak stresses within 2%, and all over 1 GPa within 6%. A metal's first slope is less certain than its peak. ", "peak_stress_GPa": {"r2SCAN": 28.3, "PBEsol": 26.8, "RPBE": 23.6}, "agreement": "The methods span 4.7 GPa, or 18% of their mean size.", "strain_at_the_peak_percent": {"r2SCAN": 32.4, "PBEsol": 29.8, "RPBE": 31.5}, "how_the_path_ends": {"r2SCAN, PBEsol and RPBE": "The stress passes through a smooth peak."}, "earlier_instability": "In r²SCAN the path becomes unstable at about 22.9% strain and 24.3 GPa, which is 86% of its highest stress, by a soft phonon at q = (0.5, 0.5, 0). Beyond that the crystal would leave this path. It may fail there, or turn into a less symmetric form that carries more, which wasn't followed.", "peak_stress_over_modulus_under_this_load_r2SCAN": 0.204, "unstrained_crystal": {"space_group": "I4/mmm (139)", "conventional_cell_to_which_the_indices_refer": {"r2SCAN": {"a_ang": 3.076, "c_ang": 14.265}, "PBEsol": {"a_ang": 3.075, "c_ang": 14.252}, "RPBE": {"a_ang": 3.119, "c_ang": 14.439}}, "modulus_under_this_load_from_the_elastic_constants_r2SCAN_GPa": 138, "the_same_from_a_parabola_through_the_path's_first_three_points_r2SCAN_GPa": 139, "structure_r2SCAN": {"cell_ang": [[-1.538, -7.132, 1.538], [1.538, -7.132, -1.538], [1.538, 7.132, 1.538]], "atoms_ang": ["Ru 0.000 -5.622 0.000", "Ru 0.000 -8.643 0.000", "Al 0.000 0.000 0.000", "Al 0.000 -2.768 0.000", "Al 0.000 -11.497 0.000"]}}, "path_r2SCAN": {"columns": ["strain_percent", "stress_GPa", "energy_meV_per_atom", "volume_change_percent", "strain_along_z_percent", "the_Ru–Al_bond_that_stretches_most_ang"], "rows": ["0.0 | 0.0 | 0.0 | 0.0 | 0.0 | 2.512", "1.4 | 1.93 | 1.1 | 0.0 | 0.0 | 2.525", "3.5 | 4.81 | 7.1 | 0.1 | 0.1 | 2.546", "7.0 | 9.45 | 28.2 | 0.4 | 0.3 | 2.584", "10.5 | 13.6 | 62.5 | 1.0 | 0.6 | 2.624", "14.0 | 17.2 | 108.5 | 1.7 | 1.1 | 2.668", "17.5 | 20.2 | 164.6 | 2.7 | 1.6 | 2.713", "21.0 | 23.0 | 230.0 | 3.7 | 2.3 | 2.76", "24.5 | 25.4 | 304.0 | 5.0 | 3.3 | 2.806", "28.0 | 27.2 | 384.9 | 6.3 | 4.6 | 2.854", "31.5 | 28.2 | 470.8 | 7.8 | 6.3 | 2.904", "32.4 | 28.3 | 495.1 | 8.2 | 7.2 | 2.919", "33.2 | 28.3 | 515.4 | 8.5 | 7.7 | 2.931", "34.1 | 27.9 | 538.3 | 9.0 | 8.8 | 2.945", "35.0 | 20.6 | 587.4 | 8.7 | 21.6 | 2.994"]}, "tests_of_stability_r2SCAN": {"columns": ["strain_percent", "lowest_phonon", "stiffness_of_the_softest_long_wave_GPa"], "rows": ["17.5 | 2.42 THz at q = (0.5, 0.5, 0) | 29.4", "21.0 | 1.47 THz at q = (0.5, 0.5, 0) | 25.3", "24.5 | 1.71i THz at Γ | –", "28.0 | 3.12i THz at Γ | –"]}, "path_PBEsol_strain_percent_and_stress_GPa": "0.0 0.0; 1.4 1.87; 3.5 4.65; 7.0 9.05; 10.5 13.0; 14.0 16.4; 17.5 19.4; 21.0 22.2; 24.5 24.6; 28.0 26.3; 29.8 26.8; 31.5 26.6; 35.0 19.0", "path_RPBE_strain_percent_and_stress_GPa": "0.0 0.0; 1.4 1.66; 3.5 4.12; 7.0 7.99; 10.5 11.4; 14.0 14.4; 17.5 17.1; 21.0 19.6; 24.5 21.7; 28.0 23.2; 30.3 23.6; 31.5 23.6; 32.4 23.3; 33.2 17.7; 35.0 17.1", "at_the_highest_stress_r2SCAN": {"space_group": "C2/m (12)", "stresses_xx_yy_zz_yz_xz_xy_GPa_tension_positive": [-0.04, -0.05, -0.03, 0.0, 28.3, 0.0], "bonds_in_the_cell_with_their_lengths_unstrained_and_here_ang": ["4 Ru–Al: 2.51 to 2.92", "4 Ru–Al: 2.65 to 3.02", "2 Al–Al: 2.70 to 3.05", "1 Al–Al: 3.08 to 3.45", "2 Al–Al: 2.77 to 2.87", "2 Ru–Al: 2.85 to 2.94", "1 Ru–Ru: 3.02 to 3.07", "1 Al–Al: 3.08 to 3.02", "4 Ru–Al: 2.51 to 2.35", "4 Ru–Al: 2.65 to 2.47", "2 Al–Al: 2.70 to 2.51"], "structure": {"cell_ang": [[-1.009, -7.341, 1.649], [1.009, -7.341, -1.649], [2.007, 7.341, 1.649]], "atoms_ang": ["Ru 0.000 -5.805 0.000", "Ru 0.000 -8.877 0.000", "Al 0.000 0.000 0.000", "Al 0.000 -2.868 0.000", "Al 0.000 -11.814 0.000"]}}, "run_times": ["r²SCAN relaxation of the crystal, in VASP (5 atoms): 2,189 s on 32 vCPUs (AMD EPYC).", "r²SCAN relaxations along the path, in VASP, 4 runs (5 atoms): 1,319 to 3,128 s each on 32 vCPUs (AMD EPYC).", "r²SCAN single point at the peak, and a trial of moments, in VASP (5 atoms): 1,362 s on 32 vCPUs (Intel Xeon).", "r²SCAN phonons and stiffness of the unstrained crystal, in VASP (20 atoms): 3,780 s on 32 vCPUs (AMD EPYC).", "r²SCAN phonons and stiffness of the strained crystal, in VASP, 4 runs (30 atoms): 7,380 to 11,437 s each on 32 vCPUs (AMD EPYC).", "PBEsol relaxation of the crystal, in VASP (5 atoms): 140 s on 32 vCPUs (AMD EPYC).", "PBEsol relaxations along the path, in VASP, 2 runs (5 atoms): 242 to 1,484 s each on 32 vCPUs (AMD EPYC, Intel Xeon).", "RPBE relaxation of the crystal, in VASP (5 atoms): 182 s on 32 vCPUs (AMD EPYC).", "RPBE relaxations along the path, in VASP, 2 runs (5 atoms): 1,264 to 1,315 s each on 32 vCPUs (AMD EPYC, Intel Xeon)."]}